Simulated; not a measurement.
{"material": "Cmcm Sr₂Ta₂O₇(010) on I4/mmm Tb₂O₂Te(103)", "family": "junctions of semiconductors and insulators", "design": {"substrate": "Tb2O2Te", "film": "Sr2Ta2O7", "fit": 1}, "method": "One abrupt interface between two stoichiometric slabs in vacuum, at 0 K, with the film strained to the substrate. Indices are on the axes of each space group's standard setting. Each crystal was relaxed beforehand in r²SCAN+rVV10 in VASP. The learned potential PET-MAD ranked its faces and endings, and with D3 chose the arrangement, and but for magnetic metals and some other magnets set the film's thinning and inner displacements and each slab's far face, which DFT holds as they are. r²SCAN+rVV10 in our DFT code (PAW, 480 eV, dipole correction) relaxed up to 6 Å on each side of the interface, and the same atoms of each slab alone, for up to three pairs of endings. The values are those of the pair with the highest work of separation less the cost of its two cuts, which is the potential's less what the bare slabs gain in DFT. Band edges are those of the unstrained bulk crystals in HSE06, plus any spin–orbit shift from r²SCAN in VASP, lined up by the atoms' potentials in each slab's middle, and followed to the interface along any field there.", "check_against_measurements": {"summary": "The valence offsets were compared with published measurements on 103 pairs, whatever face was measured, and the conduction offsets on 40, many of them derived from measured gaps. They were 0.91 and 0.93 eV off (root mean square). Half of the valence offsets were within 0.38 eV, but 19 missed by over 1 eV, and the worst by 3.9 eV. Sorted afterwards, those with a face that is said to be made neutral by a partly filled plane, or with a warning of a field, did no better than predicting no change, and those with a gap of over 6 eV were about 1.2 eV off. The work and the dipole are unchecked. About a fifth of the library was added after this comparison: most of its magnets, ordered alloys and semimetals, every crystal of over 24 atoms, and those with Pr, Nd or a noble gas.", "properties": {"valence offset": {"bar": "missed, with a mean error in a change of 0.92 eV, against a bar of 0.35 and 1.76 for predicting no change", "least_change_taken_as_resolved": "0.95 eV"}, "conduction offset": {"bar": "missed, with a mean error in a change of 0.70 eV, against a bar of 0.35 and 1.42 for predicting no change", "least_change_taken_as_resolved": "0.95 eV"}}}, "known_limit": "Where our DFT code holds a lanthanide's 4f shell in the core, it uses pslibrary's PAW files with an added f projector. That projector was set by agreement with VASP, so a repeat in VASP isn't wholly independent. Our DFT code often warns that a k-mesh, which is shifted off Γ, lacks the crystal's symmetry. For 107 bulk crystals with that warning, the HSE06 gaps were within 0.1 eV of VASP's. Its effect on the slabs is untested.", "warnings": ["The 4f electrons of Tb are held in the core, as for a trivalent atom, by pslibrary's PAW files with an added f projector that was set by agreement with VASP.", "Nothing tests how far the two crystals would react in time, or whether this interface could be grown. Other faces, endings or oxygen contents can give very different values."], "substrate": {"formula": "Tb2O2Te", "space_group": "I4/mmm", "lattice_lengths_A": [3.917, 3.917, 12.436], "face": "(103)", "cells_in_the_ending": 1, "outer_planes_before_relaxing": "O, Tb₂Te at 0.7 Å, O at 1.4 Å, O at 2.8 Å", "on_the_relaxed_bare_face": "each element's outermost atom lies at a depth of 0.0 Å for O, 0.7 Å for Te and 0.7 Å for Tb", "hse06_gap_eV": 1.76, "r2scan_rvv10_gap_without_spin_orbit_coupling_eV": 1.54, "spin_orbit_coupling_included": true, "bare_ionisation_energy_eV": 4.53, "bare_electron_affinity_eV": 2.77}, "film": {"formula": "Sr2Ta2O7", "space_group": "Cmcm", "lattice_lengths_A": [3.955, 27.185, 5.689], "face": "(010)", "cells_in_the_ending": 1, "outer_planes_before_relaxing": "SrO₂, TaO at 1.6 Å", "on_the_relaxed_bare_face": "each element's outermost atom lies at a depth of 0.0 Å for O, 0.5 Å for Sr and 1.2 Å for Ta", "note": "The lattice lengths are the unstrained crystal's, and the bare levels the strained film's.", "hse06_gap_eV": 4.36, "r2scan_rvv10_gap_without_spin_orbit_coupling_eV": 3.43, "spin_orbit_coupling_included": true, "bare_ionisation_energy_eV": 7.62, "bare_electron_affinity_eV": 3.26}, "fit": "3 cells of Sr₂Ta₂O₇(010) on 2 of Tb₂O₂Te(103), with [100] along [010], in 67.0 Å² and 212 atoms; the film is strained by +0.2% and −1.0% in the plane and +0.4% along its normal", "values": {"valence_offset_eV": -3.88, "conduction_offset_eV": -1.29, "work_of_separation_J_per_m2": 0.75, "shortest_distance_across_A": 2.4, "interface_dipole_eV": -0.79, "alignment": "staggered (type II), with the lower conduction edge in Sr₂Ta₂O₇ and the higher valence edge in Tb₂O₂Te"}, "standard_errors": {}, "definitions": {"valence_offset_eV": "The film's valence edge less the substrate's.", "conduction_offset_eV": "The film's conduction edge less the substrate's.", "work_of_separation_J_per_m2": "The energy to part the interface into two relaxed slabs, with the film still strained.", "shortest_distance_across_A": "The shortest distance between an atom of the substrate and one of the film.", "interface_dipole_eV": "How far joining raises the film's levels against the substrate's, from where a common vacuum level puts them."}, "search": ["the learned potential PET-MAD, with D3's dispersion, relaxed 32 placings, and has a work of separation of 0.83 J/m² for this one", "Tb₂O₂Te ends, before relaxing and in one cell of its face, in O, Tb₂Te at 0.7 Å, O at 1.4 Å, O at 2.8 Å", "Sr₂Ta₂O₇ ends, before relaxing and in one cell of its face, in SrO₂, TaO at 1.6 Å", "the potential has no spin, and was given Y in place of Tb"], "other_endings": [], "bonding": "shortest distance across 2.40 Å (Sr–O, the film's atom first); contacts within 1.17 times their covalent radii and 0.7 Å of both atoms' shortest: Sr–O 1.5 per nm² at 2.40 Å, O–Tb 6.0 per nm² at 2.43–2.74 Å, Sr–Te 3.0 per nm² at 3.20–3.56 Å", "structure": {"cell_A": [[3.917, 0.0, 0.0], [0.0, 17.11, 0.0], [0.0, 0.0, 61.44]], "symbols": "O Tb Te Tb O O Tb Te Tb O O Tb Te Tb O O Tb Te Tb O O Tb Te Tb O O Tb Te Tb O O Tb Te Tb O O Tb Te Tb O O Tb Te Tb O O Tb Te Tb O O Tb Te Tb O O Tb Te Tb O O Tb Te Tb O O Tb Te Tb O O Tb Te Tb O O Tb Te Tb O Sr O O Ta O O O Ta Sr O O O O Sr Ta O O O Ta O O Sr Sr O O Ta O O O Ta Sr O O O O Sr Ta O O O Ta O O Sr Sr O O Ta O O O Ta Sr O O O O Sr Ta O O O Ta O O Sr Sr O O Ta O O O Ta Sr O O O O Sr Ta O O O Ta O O Sr Sr O O Ta O O O Ta Sr O O O O Sr Ta O O O Ta O O Sr Sr O O Ta O O O Ta Sr O O O O Sr Ta O O O Ta O O Sr", "substrate_atoms": 80, "positions_from_the_learned_potential_A": [[1.96, 6.6, 6.8], [1.96, 4.49, 7.57], [3.91, 1.76, 7.45], [3.91, 7.38, 7.51], [3.92, 5.3, 8.23], [1.96, 4.02, 9.69], [1.96, 1.84, 10.24], [1.96, 7.6, 10.28], [3.92, 4.77, 10.43], [3.92, 2.64, 11.03], [1.96, 1.29, 12.42], [3.92, 7.7, 13.09], [1.96, 4.9, 13.13], [0.0, 2.09, 13.18], [1.96, 8.5, 13.85], [0.0, 7.16, 15.27], [3.92, 5.01, 15.94], [1.96, 2.21, 15.98], [1.96, 7.95, 16.02], [1.96, 5.81, 16.69], [0.0, 4.47, 18.12], [3.92, 2.32, 18.79], [0.0, 8.07, 18.83], [1.96, 5.26, 18.87], [1.96, 3.12, 19.54], [0.0, 1.78, 20.96], [1.96, 8.19, 21.63], [-0.0, 5.38, 21.68], [1.96, 2.57, 21.72], [1.96, 0.43, 22.39], [1.93, 7.63, 23.79], [1.88, 5.5, 24.48], [0.02, 2.7, 24.54], [3.89, 8.43, 24.54], [3.85, 6.29, 25.2], [1.78, 4.99, 26.67], [1.6, 2.88, 27.47], [3.49, 0.05, 27.41], [3.79, 5.8, 27.37], [3.54, 3.71, 28.1], [0.0, 15.15, 6.8], [3.92, 13.04, 7.57], [1.95, 10.31, 7.45], [1.96, 15.93, 7.51], [1.96, 13.85, 8.23], [3.92, 12.57, 9.69], [3.92, 10.4, 10.24], [0.0, 16.16, 10.28], [1.96, 13.33, 10.43], [1.96, 11.2, 11.03], [0.0, 9.85, 12.42], [1.96, 16.26, 13.09], [0.0, 13.45, 13.13], [1.96, 10.64, 13.18], [-0.0, 17.06, 13.85], [1.96, 15.71, 15.27], [1.96, 13.57, 15.94], [0.0, 10.76, 15.98], [0.0, 16.51, 16.02], [-0.0, 14.37, 16.69], [1.96, 13.02, 18.12], [1.96, 10.88, 18.79], [1.96, 16.63, 18.83], [0.0, 13.82, 18.87], [-0.0, 11.68, 19.54], [1.96, 10.33, 20.96], [3.92, 16.74, 21.63], [1.96, 13.94, 21.68], [0.0, 11.13, 21.72], [-0.0, 8.99, 22.39], [0.03, 16.2, 23.79], [0.07, 14.07, 24.43], [1.89, 11.25, 24.47], [1.99, 16.99, 24.55], [2.03, 14.85, 25.16], [0.16, 13.55, 26.6], [0.32, 11.43, 27.33], [2.38, 8.64, 27.34], [2.08, 14.27, 27.32], [2.29, 12.18, 27.88], [1.07, 6.93, 54.12], [3.02, 8.34, 54.62], [3.03, 11.23, 54.64], [3.03, 9.79, 53.52], [1.07, 9.8, 53.14], [3.02, 8.4, 51.79], [3.02, 11.21, 51.8], [3.03, 6.95, 50.56], [1.07, 9.8, 50.53], [1.07, 6.95, 50.33], [3.02, 8.38, 49.07], [3.03, 11.22, 49.06], [1.07, 9.8, 47.8], [1.07, 6.95, 47.62], [3.03, 9.8, 47.56], [3.03, 8.34, 46.35], [3.02, 5.55, 46.35], [1.07, 6.95, 45.01], [3.03, 6.95, 44.71], [3.02, 8.29, 43.42], [3.03, 5.6, 43.42], [1.07, 9.8, 43.23], [3.03, 6.94, 41.24], [1.07, 8.45, 41.06], [1.07, 11.14, 41.06], [1.07, 9.8, 39.77], [3.03, 9.8, 39.47], [1.07, 8.4, 38.13], [1.07, 11.19, 38.13], [1.07, 6.95, 36.92], [3.03, 9.8, 36.86], [3.03, 6.95, 36.68], [1.06, 8.38, 35.42], [1.07, 11.22, 35.41], [3.02, 9.83, 34.08], [3.01, 6.96, 33.99], [1.06, 9.8, 33.93], [1.06, 8.27, 32.79], [0.99, 5.47, 32.62], [2.95, 6.83, 31.37], [1.0, 6.94, 31.02], [0.86, 8.5, 30.13], [0.99, 5.69, 29.64], [2.8, 9.86, 30.45], [1.07, 1.23, 54.12], [3.02, 2.64, 54.62], [3.03, 5.53, 54.64], [3.03, 4.09, 53.52], [1.07, 4.09, 53.14], [3.02, 2.69, 51.79], [3.02, 5.5, 51.8], [3.03, 1.24, 50.56], [1.07, 4.1, 50.53], [1.07, 1.24, 50.33], [3.02, 2.67, 49.07], [3.03, 5.52, 49.06], [1.07, 4.09, 47.8], [1.07, 1.24, 47.62], [3.03, 4.1, 47.56], [3.03, 2.63, 46.35], [3.02, 16.96, 46.35], [1.07, 1.25, 45.01], [3.03, 1.24, 44.71], [3.02, 2.59, 43.42], [3.03, 17.01, 43.42], [1.07, 4.09, 43.23], [3.03, 1.24, 41.24], [1.07, 2.75, 41.06], [1.07, 5.44, 41.06], [1.07, 4.09, 39.77], [3.03, 4.1, 39.47], [1.07, 2.7, 38.13], [1.07, 5.49, 38.13], [1.07, 1.24, 36.92], [3.03, 4.09, 36.86], [3.03, 1.24, 36.68], [1.06, 2.67, 35.42], [1.07, 5.52, 35.41], [3.03, 4.1, 34.12], [3.07, 1.26, 34.01], [1.07, 4.1, 33.95], [1.13, 2.66, 32.69], [1.14, 16.99, 32.77], [3.16, 1.27, 31.41], [1.21, 1.25, 31.08], [1.34, 2.63, 29.84], [1.21, 16.83, 30.12], [3.23, 4.05, 30.5], [1.07, 12.63, 54.12], [3.02, 14.04, 54.62], [3.03, 16.93, 54.64], [3.03, 15.49, 53.52], [1.07, 15.5, 53.14], [3.02, 14.1, 51.79], [3.02, 16.91, 51.8], [3.03, 12.65, 50.56], [1.07, 15.5, 50.53], [1.07, 12.65, 50.33], [3.02, 14.08, 49.07], [3.03, 16.93, 49.06], [1.07, 15.5, 47.8], [1.07, 12.65, 47.62], [3.03, 15.5, 47.56], [3.03, 14.04, 46.35], [3.02, 11.26, 46.35], [1.07, 12.65, 45.01], [3.03, 12.65, 44.71], [3.02, 13.99, 43.42], [3.03, 11.3, 43.42], [1.07, 15.5, 43.23], [3.03, 12.65, 41.24], [1.07, 14.15, 41.06], [1.07, 16.84, 41.06], [1.07, 15.5, 39.77], [3.03, 15.5, 39.47], [1.07, 14.11, 38.13], [1.07, 16.89, 38.13], [1.07, 12.65, 36.92], [3.03, 15.5, 36.86], [3.03, 12.65, 36.68], [1.06, 14.08, 35.42], [1.07, 16.93, 35.41], [3.03, 15.47, 34.09], [3.01, 12.64, 33.94], [1.08, 15.5, 33.96], [1.0, 14.12, 32.6], [1.07, 11.22, 32.61], [2.96, 12.73, 31.3], [1.0, 12.71, 30.91], [1.09, 14.12, 29.72], [0.77, 11.26, 29.8], [3.15, 15.57, 30.71]], "relaxed_positions_A": [[1.96, 6.6, 6.8], [1.96, 4.49, 7.57], [3.91, 1.76, 7.45], [3.91, 7.38, 7.51], [3.92, 5.3, 8.23], [1.96, 4.02, 9.69], [1.96, 1.84, 10.24], [1.96, 7.6, 10.28], [3.92, 4.77, 10.43], [3.92, 2.64, 11.03], [1.96, 1.29, 12.42], [3.92, 7.7, 13.09], [1.96, 4.9, 13.13], [0.0, 2.09, 13.18], [1.96, 8.5, 13.85], [0.0, 7.16, 15.27], [3.92, 5.01, 15.94], [1.96, 2.21, 15.98], [1.96, 7.95, 16.02], [1.96, 5.81, 16.69], [0.0, 4.47, 18.12], [3.92, 2.32, 18.79], [0.0, 8.07, 18.83], [1.96, 5.26, 18.87], [1.96, 3.12, 19.54], [0.0, 1.78, 20.96], [1.96, 8.19, 21.63], [0.0, 5.38, 21.68], [1.96, 2.57, 21.72], [1.96, 0.43, 22.39], [1.93, 7.59, 23.79], [1.87, 5.45, 24.49], [0.03, 2.67, 24.58], [3.89, 8.4, 24.55], [3.83, 6.25, 25.22], [1.78, 4.95, 26.7], [1.58, 2.83, 27.52], [3.55, -0.0, 27.43], [3.78, 5.79, 27.39], [3.54, 3.7, 28.18], [0.0, 15.15, 6.8], [3.92, 13.04, 7.57], [1.95, 10.31, 7.45], [1.96, 15.93, 7.51], [1.96, 13.85, 8.23], [3.92, 12.57, 9.69], [3.92, 10.4, 10.24], [0.0, 16.16, 10.28], [1.96, 13.33, 10.43], [1.96, 11.2, 11.03], [0.0, 9.85, 12.42], [1.96, 16.26, 13.09], [0.0, 13.45, 13.13], [1.96, 10.64, 13.18], [0.0, 17.06, 13.85], [1.96, 15.71, 15.27], [1.96, 13.57, 15.94], [0.0, 10.76, 15.98], [0.0, 16.51, 16.02], [0.0, 14.37, 16.69], [1.96, 13.02, 18.12], [1.96, 10.88, 18.79], [1.96, 16.63, 18.83], [0.0, 13.82, 18.87], [0.0, 11.68, 19.54], [1.96, 10.33, 20.96], [3.92, 16.74, 21.63], [1.96, 13.94, 21.68], [0.0, 11.13, 21.72], [0.0, 8.99, 22.39], [0.03, 16.2, 23.81], [0.07, 14.06, 24.41], [1.99, 11.24, 24.46], [1.98, 17.0, 24.59], [2.03, 14.82, 25.19], [0.16, 13.51, 26.6], [0.32, 11.39, 27.21], [2.1, 8.55, 27.24], [2.09, 14.24, 27.34], [2.29, 12.09, 27.92], [1.07, 6.97, 54.26], [3.03, 8.38, 54.77], [3.03, 11.27, 54.78], [3.03, 9.83, 53.66], [1.07, 9.84, 53.28], [3.03, 8.44, 51.93], [3.03, 11.25, 51.94], [3.03, 6.99, 50.7], [1.08, 9.84, 50.67], [1.07, 6.99, 50.47], [3.03, 8.42, 49.21], [3.03, 11.26, 49.2], [1.07, 9.84, 47.94], [1.07, 6.99, 47.76], [3.03, 9.84, 47.7], [3.03, 8.38, 46.49], [3.03, 5.6, 46.49], [1.07, 6.99, 45.15], [3.03, 6.99, 44.85], [3.03, 8.33, 43.56], [3.03, 5.64, 43.56], [1.07, 9.84, 43.37], [3.03, 6.99, 41.38], [1.07, 8.49, 41.2], [1.07, 11.18, 41.2], [1.07, 9.84, 39.91], [3.03, 9.84, 39.61], [1.08, 8.45, 38.27], [1.07, 11.23, 38.27], [1.07, 6.99, 37.06], [3.03, 9.84, 37.0], [3.03, 6.99, 36.82], [1.07, 8.42, 35.56], [1.08, 11.26, 35.55], [3.03, 9.86, 34.25], [3.02, 7.0, 34.09], [1.07, 9.84, 34.03], [1.07, 8.31, 32.92], [1.0, 5.53, 32.79], [2.96, 6.81, 31.51], [1.0, 6.94, 31.15], [0.84, 8.49, 30.25], [1.03, 5.67, 29.79], [2.77, 9.85, 30.09], [1.07, 1.27, 54.26], [3.03, 2.68, 54.77], [3.03, 5.57, 54.78], [3.03, 4.13, 53.66], [1.07, 4.14, 53.28], [3.03, 2.73, 51.93], [3.03, 5.55, 51.94], [3.03, 1.28, 50.7], [1.08, 4.14, 50.67], [1.07, 1.28, 50.47], [3.03, 2.71, 49.21], [3.03, 5.56, 49.2], [1.07, 4.14, 47.94], [1.07, 1.28, 47.76], [3.03, 4.14, 47.7], [3.03, 2.68, 46.49], [3.03, 17.0, 46.49], [1.07, 1.29, 45.15], [3.03, 1.28, 44.85], [3.03, 2.63, 43.56], [3.03, 17.05, 43.56], [1.07, 4.13, 43.37], [3.03, 1.28, 41.38], [1.07, 2.79, 41.2], [1.07, 5.48, 41.2], [1.07, 4.14, 39.91], [3.03, 4.14, 39.61], [1.08, 2.74, 38.27], [1.07, 5.53, 38.27], [1.07, 1.28, 37.06], [3.03, 4.14, 37.0], [3.03, 1.28, 36.82], [1.07, 2.71, 35.56], [1.08, 5.56, 35.55], [3.03, 4.13, 34.29], [3.07, 1.29, 34.13], [1.08, 4.14, 34.08], [1.13, 2.71, 32.83], [1.14, 17.06, 32.94], [3.15, 1.33, 31.56], [1.2, 1.27, 31.2], [1.32, 2.61, 29.93], [1.21, 16.84, 30.27], [3.2, 4.06, 30.53], [1.07, 12.67, 54.26], [3.03, 14.08, 54.77], [3.03, 16.97, 54.78], [3.03, 15.53, 53.66], [1.07, 15.54, 53.28], [3.03, 14.14, 51.93], [3.03, 16.95, 51.94], [3.03, 12.69, 50.7], [1.08, 15.54, 50.67], [1.07, 12.69, 50.47], [3.03, 14.12, 49.21], [3.03, 16.97, 49.2], [1.07, 15.54, 47.94], [1.07, 12.69, 47.76], [3.03, 15.54, 47.7], [3.03, 14.08, 46.49], [3.03, 11.3, 46.49], [1.07, 12.69, 45.15], [3.03, 12.69, 44.85], [3.03, 14.03, 43.56], [3.03, 11.34, 43.56], [1.07, 15.54, 43.37], [3.03, 12.69, 41.38], [1.07, 14.2, 41.2], [1.07, 16.89, 41.2], [1.07, 15.54, 39.91], [3.03, 15.54, 39.61], [1.08, 14.15, 38.27], [1.07, 16.93, 38.27], [1.07, 12.69, 37.06], [3.03, 15.54, 37.0], [3.03, 12.69, 36.82], [1.07, 14.12, 35.56], [1.08, 16.97, 35.55], [3.04, 15.51, 34.26], [3.02, 12.67, 34.04], [1.08, 15.54, 34.07], [1.02, 14.17, 32.73], [1.08, 11.3, 32.79], [2.97, 12.8, 31.43], [1.0, 12.71, 31.03], [1.13, 14.08, 29.8], [0.78, 11.29, 29.91], [3.15, 15.55, 30.61]], "largest_force_eV_per_A": 0.045}, "run_times": ["structure search with the learned potential PET-MAD and D3 (212 atoms): 474 s on 16 vCPUs (AMD EPYC).", "r²SCAN+rVV10 potentials and edges of a bulk crystal in our DFT code, 2 runs (5 to 22 atoms): 7 s each on 16 vCPUs (AMD EPYC).", "HSE06 band edges of a bulk crystal in our DFT code (5 atoms): 41 s on 16 vCPUs (AMD EPYC).", "HSE06 band edges of a bulk crystal in our DFT code (22 atoms): 16 s on 60 vCPUs (Intel Xeon).", "r²SCAN+rVV10 relaxation of a slab in our DFT code, 3 runs (80 to 212 atoms): 91 to 1,415 s each on 16 vCPUs (AMD EPYC).", "r²SCAN+rVV10 single point of a slab in our DFT code, 3 runs (80 to 212 atoms): 80 to 461 s each on 16 vCPUs (AMD EPYC)."]}